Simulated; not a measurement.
{"subject": "Segregation of Cd to the Σ9 (221)[1-10] symmetric tilt boundary of Al (fcc)", "series": ["Guests at the Σ9 (221)[1-10] symmetric tilt boundary of Al (fcc), in which the guest changes", "Cd at the grain boundaries of Al (fcc), in which the boundary changes", "Cd at the Σ9 (221)[1-10] symmetric tilt boundary of fcc metals, in which the host changes"], "method": "Plane-wave PAW r²SCAN, at a cutoff of 390 eV, with no spin–orbit coupling, zero-point energy or entropy. The periodic cell has 160 sites and one guest for every 0.96 nm² of the boundary, 10.2 Å from its images. Its size is fixed, and its second boundary, whose atoms are held, is 13.7 Å away. The learned potential PET-MAD proposed forms at the boundary from 21 starts. r²SCAN relaxed 6 of those forms, mostly the likeliest to be lowest. The perfect crystal, in a cell of 256 sites, was searched likewise. The starts had the guest both on sites and in holes, and an atom that it replaces goes to the perfect crystal. A guest beside a vacancy wasn't tried, and a large one may lie lower there. Relaxations ran to 0.015 eV/Å, looser than the program's default, on 4 k-points with a Gaussian smearing of 0.25 eV. Each energy is a single point on 22 k-points, at a smearing of 0.15 eV, with a search for lower electronic states, extrapolated to no smearing. In those the program solves a few k-points and interpolates to the rest, which isn't its default, and the search's trials take a coarser mesh. The other cells' meshes are about as dense. The other methods are such single points on r²SCAN's lowest structures, scaled to their own volume of Al: PBEsol (300 eV, lengths × 1.0048) and RPBE (300 eV, lengths × 1.0177). Neighbours are an element's atoms up to 1.25 times as far as its nearest. A Bader charge is left out where the program warned that the basins are ill-defined. A segregation energy is a form's energy less that of the guest's lowest form in the perfect crystal, so a negative one means that the boundary binds it. Whether the guest would dissolve or precipitate isn't tested.", "known_errors": "In our tests on 14 cases in metals, twice the area moved the lowest segregation energy by 0.04 eV on average (6% of the mean size, and at most 0.20 eV), and the change in the work of separation by 0.05 eV on average (5% of the mean size, and at most 0.39 eV). Harder searches on other potentials found a form over 0.05 eV lower, in the bulk or at the boundary, in none of 40 random cases, and on the faces in 1 of 40.", "lab_check": "This sort missed its lab check, of segregation energies in metals. Differences between guests' enthalpies in one metal were off by 0.43 eV, or 139% of their measured size. The median of three of our higher-energy boundaries stood for a polycrystal. Ours is the lowest site's energy at 0 K, while a measurement is made hot, and averages over many sites.", "clean_boundary": {"method": "r²SCAN", "crystal": "fcc", "sigma": 9, "disorientation_deg": 38.94, "energy_J_m2": 0.585, "excess_volume_A": 0.42, "work_of_separation_J_m2": 1.55, "roomiest_hole_radius_A": 2.22, "roomiest_hole_radius_in_the_bulk_A": 2.0, "repeat_in_coincidence_cells": 1, "found_by": "A search of 1,382 trials on interatomic potentials, ranked by the learned PET-MAD, varied the grains' slide, the boundary's number of atoms and its repeat, at the crystal's composition. r²SCAN relaxed the lowest candidates, and this is the lowest of those that ended soundly, or the simplest that ties with it. Another form lies within 3% of its energy."}, "in_the_perfect_crystal": [{"form": "in place of Al", "r²SCAN": {"site_without_the_guest": {"neighbours": "12 Al at a mean 2.82 Å", "Voronoi_volume_A3": 15.9}, "guest_to_neighbours_A": {"Al": [2.88, 2.88, 2.88, 2.88, 2.88, 2.88, 2.88, 2.88, 2.88, 2.88, 2.88, 2.88]}, "guest_Voronoi_volume_A3": 16.9, "largest_move_of_the_host_A": 0.06, "guest_Bader_charge_e": -0.7}}], "at_the_boundary": [{"form": "in place of Al, 1.2 Å from the plane (the roomiest site)", "such_places_per_nm2": 8.36, "r²SCAN": {"site_without_the_guest": {"neighbours": "10 Al at a mean 2.80 Å", "Voronoi_volume_A3": 17.5}, "guest_to_neighbours_A": {"Al": [2.71, 2.78, 2.78, 2.87, 2.88, 2.95, 2.96, 2.97, 2.97, 3.0, 3.33]}, "guest_Voronoi_volume_A3": 18.8, "largest_move_of_the_host_A": 0.13, "guest_Bader_charge_e": -0.56, "segregation_energy_eV": -0.3}}, {"form": "in place of Al, 0.6 Å from the plane", "such_places_per_nm2": 8.36, "r²SCAN": {"site_without_the_guest": {"neighbours": "10 Al at a mean 2.79 Å", "Voronoi_volume_A3": 16.9}, "guest_to_neighbours_A": {"Al": [2.73, 2.84, 2.84, 2.86, 2.86, 2.86, 2.86, 2.87, 2.87, 2.89]}, "guest_Voronoi_volume_A3": 18.2, "largest_move_of_the_host_A": 0.09, "guest_Bader_charge_e": -0.79, "segregation_energy_eV": -0.28}}, {"form": "in place of Al, 1.8 Å from the plane", "such_places_per_nm2": 8.36, "r²SCAN": {"site_without_the_guest": {"neighbours": "11 Al at a mean 2.84 Å", "Voronoi_volume_A3": 17.2}, "guest_to_neighbours_A": {"Al": [2.8, 2.8, 2.84, 2.85, 2.88, 2.88, 2.98, 3.02, 3.02, 3.04, 3.04, 3.35]}, "guest_Voronoi_volume_A3": 18.5, "largest_move_of_the_host_A": 0.13, "segregation_energy_eV": -0.22}}, {"form": "in place of Al, 2.5 Å from the plane", "such_places_per_nm2": 8.36, "r²SCAN": {"site_without_the_guest": {"neighbours": "11 Al at a mean 2.82 Å", "Voronoi_volume_A3": 17.0}, "guest_to_neighbours_A": {"Al": [2.81, 2.81, 2.81, 2.82, 2.86, 2.86, 2.94, 2.95, 2.95, 2.95, 3.02]}, "guest_Voronoi_volume_A3": 18.2, "largest_move_of_the_host_A": 0.11, "segregation_energy_eV": -0.19}}, {"form": "in place of Al, 3.9 Å from the plane", "such_places_per_nm2": 8.36, "r²SCAN": {"site_without_the_guest": {"neighbours": "12 Al at a mean 2.83 Å", "Voronoi_volume_A3": 16.1}, "guest_to_neighbours_A": {"Al": [2.85, 2.86, 2.87, 2.87, 2.87, 2.87, 2.87, 2.91, 2.91, 2.92, 2.92, 2.92]}, "guest_Voronoi_volume_A3": 17.0, "largest_move_of_the_host_A": 0.11, "segregation_energy_eV": -0.04}}, {"form": "in place of Al, 3.2 Å from the plane (the tightest site)", "such_places_per_nm2": 8.36, "r²SCAN": {"site_without_the_guest": {"neighbours": "12 Al at a mean 2.82 Å", "Voronoi_volume_A3": 15.8}, "guest_to_neighbours_A": {"Al": [2.83, 2.83, 2.84, 2.86, 2.86, 2.86, 2.87, 2.87, 2.89, 2.9, 2.91, 2.92]}, "guest_Voronoi_volume_A3": 16.7, "largest_move_of_the_host_A": 0.08, "guest_Bader_charge_e": -0.7, "segregation_energy_eV": 0.03}}], "lowest_form": {"segregation_energy_eV": {"r²SCAN": -0.3, "PBEsol": -0.23, "RPBE": -0.27}, "agreement": "The methods agree on the sign. In r²SCAN, PBEsol and RPBE the boundary binds the guest. They span 0.07 eV, or 23% of the largest."}, "cohesion": {"method": "The cell is parted at the weakest cut that was found for the clean boundary (others may be as weak) by 13 Å of vacuum, with a dipole correction, and relaxed. The change in the work of separation is the guest's energy on the faces less that in its lowest form at the boundary (Rice and Wang's measure), so a positive one strengthens it and a negative one embrittles it. This is ideal brittle parting, with no plasticity, and it matters only as far as the guest gathers there. r²SCAN relaxed 4 of the potential's forms on the faces.", "lab_check": "This sort passed its lab check, of the sign of a guest's effect on cohesion in metals. Most of those measurements are loose, and the size of the change is unchecked.", "with_the_guest_in_its_lowest_form_on_or_just_under_either_face": {"form": "in place of Al, 0.5 Å beyond the outermost plane of a face", "r²SCAN": {"site_without_the_guest": {"neighbours": "7 Al at a mean 2.79 Å"}, "guest_off_that_site_A": 0.47, "guest_to_neighbours_A": {"Al": [2.88, 2.88, 2.93, 2.93, 2.98, 2.98, 3.04]}, "largest_move_of_the_host_A": 0.2, "guest_Bader_charge_e": -0.24, "change_in_work_function_eV": -0.01, "segregation_energy_eV": -0.89}, "change_in_work_of_separation_eV_per_guest": {"r²SCAN": -0.59, "PBEsol": -0.48, "RPBE": -0.62}, "at_this_coverage": {"r²SCAN": {"J_m2": -0.1, "percent_of_the_clean_work": -6.4}}, "agreement": "The methods agree on the sign. In r²SCAN, PBEsol and RPBE it lowers the work of separation of the boundary. They span 0.14 eV, or 23% of the largest."}, "with_the_guest_left_where_that_cut_finds_it": {"form": "in place of Al, in the outermost plane of a face", "r²SCAN": {"site_without_the_guest": {"neighbours": "9 Al at a mean 2.81 Å"}, "guest_off_that_site_A": 0.72, "guest_to_neighbours_A": {"Al": [2.84, 2.85, 2.87, 2.88, 2.9, 2.91, 3.25, 3.31, 3.32]}, "largest_move_of_the_host_A": 0.2, "guest_Bader_charge_e": -0.32, "change_in_work_function_eV": -0.02, "segregation_energy_eV": -0.67}, "change_in_work_of_separation_eV_per_guest": {"r²SCAN": -0.38, "PBEsol": -0.31, "RPBE": -0.42}, "at_this_coverage": {"r²SCAN": {"J_m2": -0.06, "percent_of_the_clean_work": -4.1}}, "agreement": "The methods agree on the sign. In r²SCAN, PBEsol and RPBE it lowers the work of this parting, which isn't the easiest. They span 0.11 eV, or 26% of the largest."}}, "structure": {"about": "The lowest form at the boundary, relaxed in r²SCAN, in Å, from the guest outwards. The boundary is normal to z.", "cell": [[5.649, 8.474, 0.0], [-5.649, 8.474, 0.0], [0.0, 0.0, 27.466]], "atoms": "Cd 0.00 0.00 0.00; Al 0.02 -2.12 1.68; Al 1.46 2.33 0.43; Al -1.46 2.33 0.43; Al -2.87 -0.02 -0.17; Al 2.87 -0.02 -0.17; Al -1.42 1.35 -2.21; Al 1.43 1.34 -2.22; Al -1.41 -2.49 -0.76; Al 1.42 -2.49 -0.77; Al 0.01 -1.04 -2.81; Al 0.01 1.75 2.83; Al -2.80 -2.02 1.64; Al 2.83 -2.03 1.63; Al -1.39 -0.58 3.55; Al 1.42 -0.58 3.55; Al 0.00 3.71 -1.49; Al -2.81 -1.04 -2.79; Al 2.83 -1.04 -2.79; Al -2.81 1.72 2.82; Al 2.83 1.72 2.82; Al -2.83 3.70 -1.51; Al 2.84 3.70 -1.51; Al -4.24 1.34 -2.21; Al 4.25 1.34 -2.21; Al -1.39 4.19 2.32; Al 1.42 4.19 2.32; Al 0.01 2.75 -4.17; Al 0.00 -4.77 -1.49; Al -1.40 0.38 -4.83; Al 1.42 0.38 -4.83; Al -1.40 -3.37 -3.50; Al 1.42 -3.37 -3.50; Al -1.42 -4.33 2.32; Al 1.45 -4.34 2.32; Al 0.01 -2.95 4.32; Al -4.22 -0.57 3.55; Al 4.25 -0.57 3.55; Al 0.02 0.83 5.58; Al -2.82 2.76 -4.18; Al 2.83 2.75 -4.17; Al 0.01 -1.97 -5.49; Al -2.81 -2.93 4.31; Al 2.84 -2.93 4.31; Al -1.40 3.16 4.90; Al 1.43 3.16 4.90; Al -1.41 6.01 -0.76; Al 1.42 6.01 -0.76; Al -2.80 0.83 5.57; Al 2.84 0.83 5.57; Al -1.41 5.11 -3.49; Al 1.42 5.11 -3.49; Al 1.40 -6.21 0.43; Al -1.40 -6.21 0.43; Al -4.22 0.37 -4.83; Al 4.25 0.37 -4.83; Al -2.81 -1.97 -5.49; Al 2.84 -1.97 -5.49; Al -1.39 -1.51 6.25; Al 1.43 -1.51 6.26; Al 0.02 6.46 1.64; Al 0.02 5.55 4.31; Al 0.02 1.80 -6.83; Al 0.01 -5.72 -4.17; Al 0.01 -6.75 2.83; Al -1.40 -5.32 4.90; Al 1.43 -5.32 4.90; Al -1.40 4.15 -6.16; Al 1.43 4.15 -6.16; Al -2.81 1.80 -6.83; Al 2.84 1.80 -6.83; Al -1.39 -0.58 -7.49; Al 1.43 -0.58 -7.49; Al -1.40 -4.32 -6.17; Al 1.43 -4.32 -6.17; Al -4.22 -1.51 6.26; Al 4.25 -1.51 6.26; Al 0.01 7.43 -2.80; Al 0.02 -3.89 6.93; Al -1.39 2.24 7.58; Al 1.43 2.24 7.58; Al 0.02 -0.11 8.26; Al 0.02 4.59 6.93; Al -2.81 -3.89 6.92; Al 2.84 -3.89 6.92; Al 0.00 8.44 -0.19; Al 0.01 6.50 -5.48; Al -4.22 -0.58 -7.48; Al 4.26 -0.58 -7.48; Al 0.02 -2.93 -8.16; Al -2.80 -0.11 8.26; Al 2.84 -0.11 8.26; Al -2.80 -2.93 -8.16; Al 2.85 -2.93 -8.16; Al -1.39 -2.46 8.92; Al 1.44 -2.46 8.92; Al 0.02 -7.65 5.58; Al 0.02 0.83 -9.44; Al -1.39 3.22 -8.84; Al 1.43 3.22 -8.84; Al 0.02 -6.68 -6.82; Al 0.02 5.55 -8.16; Al -2.80 0.83 -9.44; Al 2.85 0.83 -9.44; Al -1.39 -6.24 7.59; Al 1.43 -6.24 7.59; Al 0.02 3.64 9.59; Al -1.39 -5.26 -8.84; Al -1.39 -1.53 -10.18; Al 1.44 -5.26 -8.84; Al 1.44 -1.53 -10.17; Al -1.39 1.30 10.26; Al 1.43 1.30 10.26; Al -2.80 3.64 9.59; Al 2.85 3.64 9.59; Al 0.02 -4.83 9.59; Al -1.39 6.02 8.92; Al 1.44 6.02 8.92; Al 0.02 -1.03 10.94; Al -4.21 -1.53 -10.18; Al 4.26 -1.53 -10.17; Al -4.21 1.30 10.26; Al 4.26 1.30 10.26; Al -2.80 -1.03 10.94; Al 2.85 -1.03 10.94; Al 0.03 -3.84 -10.89; Al -1.39 2.21 -11.44; Al 1.44 2.20 -11.44; Al 0.02 8.37 8.26; Al 0.03 4.64 -10.89; Al -2.80 -3.84 -10.89; Al 2.85 -3.84 -10.89; Al 0.03 -0.08 -12.08; Al -1.38 -3.41 11.54; Al 1.44 -3.41 11.54; Al 0.02 -7.64 -9.44; Al -2.80 -0.08 -12.08; Al 2.85 -0.08 -12.08; Al 0.03 2.70 12.28; Al -1.39 5.06 11.54; Al 1.44 5.06 11.54; Al -2.80 2.70 12.28; Al 2.85 2.70 12.28; Al -1.39 0.40 12.99; Al 1.44 0.40 12.99; Al -1.39 -6.27 -11.44; Al 1.44 -6.27 -11.44; Al 0.02 7.44 10.94; Al 0.02 -5.77 12.28; Al -4.21 0.40 12.99; Al 4.26 0.40 12.99; Al 0.03 -2.03 13.55; Al -1.39 4.16 -13.28; Al -2.80 -2.03 13.55; Al 1.44 4.16 -13.28; Al 2.85 -2.03 13.55; Al -1.39 -4.31 -13.28; Al 1.44 -4.31 -13.28; Al 0.03 8.40 -12.08; Al 0.03 6.44 13.55"}, "run_times": ["relaxations with the learned potential PET-MAD, which propose the guest's sites, 3 runs (160 to 256 atoms): 247 to 317 s each on 16 vCPUs (AMD EPYC, Intel Xeon).", "r²SCAN relaxation, 18 runs (160 to 257 atoms): 37 to 172 s each on 8 vCPUs (AMD EPYC).", "r²SCAN single point, with a search for lower electronic states, in the DFT code, 8 runs (160 to 256 atoms): 17 to 21 s each on one H200.", "PBEsol stresses of the perfect crystal, for its lattice, in the DFT code (1 atoms): 4 s on 16 vCPUs (AMD EPYC).", "PBEsol single point, with a search for lower electronic states, in the DFT code (256 atoms): 16 s on one H100.", "PBEsol single point, with a search for lower electronic states, in the DFT code, 6 runs (160 to 256 atoms): 12 to 20 s each on one H200.", "RPBE stresses of the perfect crystal, for its lattice, in the DFT code (1 atoms): 4 s on 16 vCPUs (AMD EPYC).", "RPBE single point, with a search for lower electronic states, in the DFT code, 2 runs (160 to 256 atoms): 15 to 17 s each on one H200.", "RPBE single point, with a search for lower electronic states, in the DFT code, 5 runs (160 to 256 atoms): 15 to 17 s each on one H100.", "r²SCAN single point, with a search for lower electronic states, in the DFT code (160 atoms): 141 s on 16 vCPUs (AMD EPYC).", "r²SCAN single point, with a search for lower electronic states, in the DFT code, 3 runs (160 atoms): 24 to 28 s each on one H100."]}